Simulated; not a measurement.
{"series": "Paramagnetic pairs with a vacancy of Ga in zinc-blende GaP, at the charge 0", "what_changes": "its partner (a small v is a vacancy)", "about": "These values are gathered from the members' own records, and the series may have further members that aren't given here. A pair of members is compared in the methods that have both. The methods disagree on it if two put it in opposite orders, each by more than any stated margin, and it's otherwise too close to tell if one is within that margin. Signs are counted likewise. A percentage is null where the mean size is within the margin. Agreement between methods doesn't show that they're right.", "quantities": [{"quantity": "the principal hyperfine coupling of ⁶⁹Ga, for the shell and along the axis where it's largest in HSE06, in MHz", "methods_and_checks": ["These are calculated by DFT in VASP, in HSE06, a dielectric-dependent PBE0, r²SCAN and PBEsol, all at HSE06's static structure, with no spin–orbit coupling. Even in the hybrids, a small isotropic part can be off by tens of per cent or more for that reason, as each record's tests on radicals show. Each cell has one k-point. For the same spin density a coupling goes as 1/S. Against measured couplings, HSE06's median error in size was 7% for nuclei other than transition-metal guests' own, which passed our check, and 39% for those, which missed it: d³ and d⁵ ions were too small, and the d⁷ and d⁸ ions of Co, Ni and Cu too large."], "members": [{"member": "H_i, S = 1", "HSE06": -26.2, "DD-PBE0": -21.3, "r²SCAN": -23.7, "PBEsol": -15.1}, {"member": "O_P, S = 1", "HSE06": -24.9, "DD-PBE0": -20.6, "r²SCAN": -22.8, "PBEsol": -14.7}, {"member": "S_P, S = 1", "note": "another state is close", "HSE06": -25.4, "DD-PBE0": -20.7, "r²SCAN": -23.1, "PBEsol": -14.6}, {"member": "Si_Ga, S = 1", "note": "another state is close", "HSE06": -26.8, "DD-PBE0": -22.1, "r²SCAN": -23.3, "PBEsol": -14.7}, {"member": "Te_P, S = 1", "note": "another state is close"}]}, {"quantity": "the principal hyperfine coupling of ³¹P, for the shell and along the axis where it's largest in HSE06, in MHz", "methods_and_checks": ["These are calculated by DFT in VASP, in HSE06, a dielectric-dependent PBE0, r²SCAN and PBEsol, all at HSE06's static structure, with no spin–orbit coupling. Even in the hybrids, a small isotropic part can be off by tens of per cent or more for that reason, as each record's tests on radicals show. Each cell has one k-point. For the same spin density a coupling goes as 1/S. Against measured couplings, HSE06's median error in size was 7% for nuclei other than transition-metal guests' own, which passed our check, and 39% for those, which missed it: d³ and d⁵ ions were too small, and the d⁷ and d⁸ ions of Co, Ni and Cu too large."], "members": [{"member": "H_i, S = 1", "HSE06": 362.0, "DD-PBE0": 312.0, "r²SCAN": 355.0}, {"member": "O_P, S = 1", "HSE06": 405.0, "DD-PBE0": 355.0, "r²SCAN": 404.0, "PBEsol": 314.0}, {"member": "S_P, S = 1", "note": "another state is close", "HSE06": 399.0, "DD-PBE0": 350.0, "r²SCAN": 396.0, "PBEsol": 307.0}, {"member": "Si_Ga, S = 1", "note": "another state is close", "HSE06": 436.0, "DD-PBE0": 380.0, "r²SCAN": 443.0, "PBEsol": 332.0}, {"member": "Te_P, S = 1", "note": "another state is close"}]}]}